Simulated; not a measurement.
{"material": "Pnma PdSi(111) on R-3m AgInO₂(01-12)", "family": "metals on semiconductors and insulators", "design": {"substrate": "AgInO2", "film": "PdSi", "fit": 1}, "method": "One abrupt interface between two stoichiometric slabs in vacuum, at 0 K, with the film strained to the substrate. Indices are on the axes of each space group's standard setting. Each crystal was relaxed beforehand in r²SCAN+rVV10 in VASP. The learned potential PET-MAD ranked its faces and endings, and with D3 chose the arrangement, and but for magnetic metals and some other magnets set the film's thinning and inner displacements and each slab's far face, which DFT holds as they are. r²SCAN+rVV10 in our DFT code (PAW, 480 eV, dipole correction) relaxed up to 6 Å on each side of the interface, and the same atoms of each slab alone, for up to three pairs of endings. The values are those of the pair with the highest work of separation less the cost of its two cuts, which is the potential's less what the bare slabs gain in DFT. Band edges are those of the unstrained bulk crystals in HSE06, plus any spin–orbit shift from r²SCAN in VASP, lined up by the atoms' potentials in each slab's middle, and followed to the interface along any field there.", "check_against_measurements": {"summary": "The barriers were compared with published measurements on 249 pairs, whatever face was measured and with a pair's two barriers related by its measured gap, and were 0.45 eV off for electrons and 0.53 for holes (root mean square), with the largest misses on wide gaps. Their differences between two substrates under one metal beat predicting none, though for electrons only narrowly without the gaps of over 5 eV, but those between two metals on one substrate didn't: they were 0.44 eV off against 0.38, though 70% of those measured at 0.2 eV or more had the right sign. The works were compared with those of 62 pairs, mostly from liquid drops on ceramics or glass and then raised by 28% (the median by which the solid metals' calculated surface energies exceed their liquids' measured surface tensions), and were 0.76 J/m² too high on average, most of all on nitrides, SiC and diamond, and their differences were worse than predicting none (1.04 against 0.54 J/m²). The dipole is unchecked. Where two metals' barriers were calculated to differ by 0.65 eV or more, the measured difference was typically a third of that, so a ranking of metals is the calculation's, and may not hold in real contacts. The 25 electron barriers that were calculated at 0.6 eV or less, with 1.5 eV or more for holes, were 0.5 eV too low on average. About a fifth of the library was added after this comparison: most of its magnets, ordered alloys and semimetals, every crystal of over 24 atoms, and those with Pr, Nd or a noble gas. Eleven electron barriers with those metals, seven of them Cr's, were then 0.77 eV off, or 0.43 without Cr on BN, which was 2.2 eV too low. Three more were stopped unfinished.", "properties": {"electron barrier": {"bar": "missed, with an error in a change of substrate of 0.63 eV, against a bar of 0.40 and 1.31 for predicting no change", "least_change_taken_as_resolved": "0.65 eV"}, "hole barrier": {"bar": "missed, with an error in a change of substrate of 0.80 eV, against a bar of 0.40 and 1.71 for predicting no change", "least_change_taken_as_resolved": "0.8 eV"}}, "failed": {"a barrier's change between two metals on one substrate": "an error of 0.44 eV, against a bar of 0.40 and 0.38 for predicting no change", "work of separation": "an error in a change of 1.04 J/m², against a bar of 0.45 and 0.54 for predicting no change"}}, "known_limit": "Against measurements of liquid metals on crystals with a gap, this method's works of separation did worse than predicting no change. They are those of ideal, clean faces, and can be many times the measured ones, above all on diamond, SiC and nitrides. Our DFT code often warns that a k-mesh, which is shifted off Γ, lacks the crystal's symmetry. For 107 bulk crystals with that warning, the HSE06 gaps were within 0.1 eV of VASP's. Its effect on the slabs is untested.", "warnings": ["Nothing tests how far the two crystals would react in time, or whether this interface could be grown. Other faces, endings or oxygen contents can give very different values."], "caution": "Some of these results are doubtful; see the notes after them.", "substrate": {"formula": "AgInO2", "space_group": "R-3m", "lattice_lengths_A": [3.275, 3.275, 18.912], "face": "(01-12)", "cells_in_the_ending": 1, "outer_planes_before_relaxing": "O, AgIn at 0.6 Å, O at 1.2 Å, O at 2.7 Å", "on_the_relaxed_bare_face": "each element's outermost atom lies at a depth of 0.0 Å for O, 0.6 Å for In and 0.7 Å for Ag", "hse06_gap_eV": 1.62, "r2scan_rvv10_gap_without_spin_orbit_coupling_eV": 0.7, "spin_orbit_coupling_included": true, "bare_ionisation_energy_eV": 6.28, "bare_electron_affinity_eV": 4.67}, "film": {"formula": "PdSi", "space_group": "Pnma", "lattice_lengths_A": [5.599, 3.411, 6.148], "face": "(111)", "cells_in_the_ending": 1, "outer_planes_before_relaxing": "PdSi, PdSi₂ at 0.4 Å, Si at 0.8 Å, Pd₂ at 1.7 Å", "on_the_relaxed_bare_face": "each element's outermost atom lies at a depth of 0.0 Å for Si and 0.3 Å for Pd", "note": "The lattice lengths are the unstrained crystal's, and the bare levels the strained film's.", "bare_work_function_eV": 4.88}, "fit": "2 cells of PdSi(111) on 4 of AgInO₂(01-12), with [1-10] along [2-1-10], in 86.2 Å² and 224 atoms; the film is strained by +0.2% and −3.5% in the plane and +1.5% along its normal", "values": {"electron_barrier_eV": -0.18, "hole_barrier_eV": 1.8, "work_of_separation_J_per_m2": 1.89, "shortest_distance_across_A": 1.67, "interface_dipole_eV": 0.4}, "standard_errors": {"electron_barrier_eV": 0.2, "hole_barrier_eV": 0.2, "interface_dipole_eV": 0.2}, "definitions": {"electron_barrier_eV": "The substrate's conduction edge less the Fermi level.", "hole_barrier_eV": "The Fermi level less the substrate's valence edge.", "work_of_separation_J_per_m2": "The energy to part the interface into two relaxed slabs, with the film still strained.", "shortest_distance_across_A": "The shortest distance between an atom of the substrate and one of the film.", "interface_dipole_eV": "How far joining raises the film's levels against the substrate's, from where a common vacuum level puts them.", "standard_errors": "Rough allowances for tied endings, a field in a slab, charge in r²SCAN's bands or a semimetal's gap on the k-mesh. They aren't statistical, and leave out the method's own error."}, "search": ["the learned potential PET-MAD, with D3's dispersion, relaxed 48 placings of 3 pairs of endings, and has a work of separation of 1.96 J/m² for this one", "AgInO₂ ends, before relaxing and in one cell of its face, in O, AgIn at 0.6 Å, O at 1.2 Å, O at 2.7 Å", "PdSi ends, before relaxing and in one cell of its face, in PdSi, PdSi₂ at 0.4 Å, Si at 0.8 Å, Pd₂ at 1.7 Å"], "other_endings": ["in the same DFT with PdSi ending in Pd, PdSi at 0.9 Å, PdSi₂ at 1.2 Å, Si at 1.6 Å (the cut goes through a plane of Pd₂, and leaves it partly filled, with Pd), which ranks 0.27 J/m² behind: electron barrier −0.13 eV, hole barrier 1.75 eV, dipole +0.32 eV and work of separation 1.54 J/m², with a bare work function of 4.85 eV for PdSi and Si–O nearest across (its joined cell's furthest atom, of Si, moved 0.99 Å; less sure, for charge in r²SCAN's own bands and a negative barrier)", "in the same DFT with PdSi ending in Pd₂, PdSi at 1.2 Å, PdSi₂ at 1.5 Å, Si at 1.8 Å, which ranks 0.51 J/m² behind: electron barrier 0.01 eV, hole barrier 1.60 eV, dipole −0.17 eV and work of separation 1.37 J/m², with a bare work function of 4.51 eV for PdSi and Si–O nearest across (its joined cell's furthest atom, of Ag, moved 1.30 Å; less sure, for charge in r²SCAN's own bands, a rearranged joined cell and the start of a reaction or of mixing)"], "bonding": "shortest distance across 1.67 Å (Si–O, the film's atom first); contacts within 1.17 times their covalent radii and 0.7 Å of both atoms' shortest: Si–O 4.6 per nm² at 1.67–1.73 Å, Si–In 2.3 per nm² at 2.68–2.69 Å, Pd–In 2.3 per nm² at 2.77–2.81 Å, Si–Ag 1.2 per nm² at 2.80 Å, Pd–Ag 3.5 per nm² at 2.88–3.21 Å", "structure": {"cell_A": [[-6.551, 0.0, 0.0], [-3.275, -13.163, 0.0], [0.0, 0.0, 50.4]], "symbols": "O Ag In O O Ag In O O Ag In O O Ag In O O Ag In O O Ag In O O Ag In O O Ag In O O Ag In O O Ag In O O Ag In O O Ag In O O Ag In O O Ag In O O Ag In O O Ag In O O Ag In O O Ag In O O Ag In O O Ag In O O Ag In O O Ag In O O Ag In O O Ag In O O Ag In O O Ag In O O Ag In O O Ag In O O Ag In O O Ag In O O Ag In O O Ag In O O Ag In O O Ag In O O Ag In O O Ag In O Pd Pd Si Pd Si Si Pd Si Pd Pd Si Pd Si Si Pd Si Pd Pd Si Pd Si Si Pd Si Pd Pd Si Pd Si Si Pd Si Pd Pd Si Pd Si Si Pd Si Pd Pd Si Pd Si Si Pd Si Pd Pd Si Pd Si Si Pd Si Pd Pd Si Pd Si Si Pd Si Pd Pd Si Pd Si Si Pd Si Pd Pd Si Pd Si Si Pd Si", "substrate_atoms": 144, "positions_from_the_learned_potential_A": [[-6.55, -4.53, 6.89], [-6.55, -6.5, 7.59], [-4.91, -3.41, 7.53], [-6.55, -1.99, 8.0], [-4.91, -3.7, 9.66], [-4.91, -5.69, 10.25], [-6.55, -2.39, 10.17], [-4.91, -1.11, 10.78], [-6.55, -2.9, 12.3], [-6.55, -4.89, 12.89], [-4.91, -1.6, 12.89], [-6.55, -0.3, 13.49], [-4.91, -2.09, 15.01], [-4.91, -4.08, 15.61], [-6.55, -0.78, 15.61], [-4.91, -6.06, 16.2], [-6.55, -1.27, 17.73], [-6.55, -3.26, 18.33], [-4.91, -6.55, 18.33], [-6.55, -5.25, 18.92], [-4.91, -0.46, 20.45], [-4.91, -2.45, 21.04], [-6.55, -5.74, 21.04], [-4.91, -4.43, 21.64], [-6.55, -6.22, 23.16], [-6.55, -1.63, 23.76], [-4.91, -4.92, 23.76], [-6.55, -3.62, 24.36], [-4.78, -5.43, 25.88], [-4.87, -0.87, 26.5], [-6.4, -4.12, 26.45], [-4.71, -2.86, 27.22], [-6.3, -4.82, 28.5], [-6.74, -6.8, 29.23], [-4.59, -3.76, 29.25], [-5.93, -2.26, 29.94], [-3.28, -4.53, 6.89], [-3.27, -6.5, 7.59], [-1.64, -3.41, 7.53], [-3.28, -1.99, 8.0], [-1.64, -3.7, 9.66], [-1.64, -5.69, 10.25], [-3.28, -2.39, 10.17], [-1.64, -1.11, 10.78], [-3.28, -2.9, 12.3], [-3.28, -4.89, 12.89], [-1.64, -1.6, 12.89], [-3.28, -0.3, 13.49], [-1.64, -2.09, 15.01], [-1.64, -4.08, 15.61], [-3.28, -0.78, 15.61], [-1.64, -6.06, 16.2], [-3.28, -1.27, 17.73], [-3.28, -3.26, 18.33], [-1.64, -6.55, 18.33], [-3.28, -5.25, 18.92], [-1.64, -0.46, 20.45], [-1.64, -2.45, 21.04], [-3.28, -5.74, 21.04], [-1.64, -4.43, 21.64], [-3.28, -6.22, 23.16], [-3.28, -1.63, 23.76], [-1.64, -4.92, 23.76], [-3.28, -3.62, 24.36], [-1.52, -5.44, 25.87], [-1.55, -0.83, 26.54], [-3.1, -4.07, 26.43], [-1.4, -2.82, 27.21], [-2.91, -4.73, 28.44], [-3.24, -6.77, 28.91], [-1.31, -3.6, 29.28], [-2.64, -1.94, 29.89], [-6.55, -11.11, 6.89], [-6.55, -13.08, 7.59], [-4.91, -9.99, 7.53], [-6.55, -8.57, 8.0], [-4.91, -10.28, 9.66], [-4.91, -12.27, 10.25], [-6.55, -8.97, 10.17], [-4.91, -7.69, 10.78], [-6.55, -9.48, 12.3], [-6.55, -11.47, 12.89], [-4.91, -8.18, 12.89], [-6.55, -6.88, 13.49], [-4.91, -8.67, 15.01], [-4.91, -10.66, 15.61], [-6.55, -7.37, 15.61], [-4.91, -12.64, 16.2], [-6.55, -7.85, 17.73], [-6.55, -9.84, 18.33], [-4.91, -13.13, 18.33], [-6.55, -11.83, 18.92], [-4.91, -7.04, 20.45], [-4.91, -9.03, 21.04], [-6.55, -12.32, 21.04], [-4.91, -11.01, 21.64], [-6.55, -12.81, 23.16], [-6.55, -8.21, 23.76], [-4.91, -11.5, 23.76], [-6.55, -10.2, 24.36], [-5.04, -12.0, 25.88], [-4.98, -7.43, 26.53], [-6.72, -10.66, 26.44], [-5.13, -9.43, 27.21], [-6.88, -11.33, 28.46], [-3.36, -0.17, 29.01], [-5.25, -10.22, 29.26], [-7.01, -8.87, 29.99], [-3.28, -11.11, 6.89], [-3.27, -13.08, 7.59], [-8.19, -9.99, 7.53], [-3.28, -8.57, 8.0], [-8.19, -10.28, 9.66], [-8.19, -12.27, 10.25], [-3.28, -8.97, 10.17], [-8.19, -7.69, 10.78], [-3.28, -9.48, 12.3], [-3.28, -11.47, 12.89], [-8.19, -8.18, 12.89], [-3.28, -6.88, 13.49], [-8.19, -8.67, 15.01], [-8.19, -10.66, 15.61], [-3.28, -7.37, 15.61], [-8.19, -12.64, 16.2], [-3.28, -7.85, 17.73], [-3.28, -9.84, 18.33], [-8.19, -13.13, 18.33], [-3.28, -11.83, 18.92], [-8.19, -7.04, 20.45], [-8.19, -9.03, 21.04], [-3.28, -12.32, 21.04], [-8.19, -11.01, 21.64], [-3.28, -12.81, 23.16], [-3.28, -8.21, 23.76], [-8.19, -11.5, 23.76], [-3.28, -10.2, 24.36], [-8.32, -12.02, 25.87], [-8.23, -7.44, 26.52], [-3.44, -10.68, 26.46], [-8.42, -9.42, 27.25], [-3.58, -11.38, 28.51], [-6.38, -0.28, 29.01], [-8.53, -10.29, 29.31], [-3.99, -8.53, 29.83], [-4.24, -2.0, 43.51], [-5.23, -4.69, 43.2], [-7.51, -4.17, 42.74], [-4.31, -12.47, 42.34], [-3.36, -0.21, 42.3], [-5.98, -1.09, 42.3], [-1.73, -1.98, 42.0], [-3.49, -3.63, 41.94], [-5.95, -3.18, 40.98], [-8.42, -12.4, 40.8], [-2.63, -5.35, 40.04], [-2.73, -0.44, 39.79], [-5.15, -1.32, 39.64], [-1.12, -2.23, 39.62], [-3.51, -3.11, 39.47], [-5.23, -4.8, 39.22], [-1.08, -4.35, 38.47], [-0.32, -0.39, 38.15], [-6.03, -13.11, 37.4], [-4.44, -1.65, 37.16], [-6.9, -2.51, 36.97], [-2.81, -3.43, 37.0], [-5.27, -4.29, 36.81], [-8.59, -12.57, 36.57], [-4.47, -12.11, 35.84], [-2.08, -1.56, 35.54], [-4.5, -1.17, 34.73], [-6.25, -2.82, 34.56], [-2.1, -3.68, 34.35], [-4.58, -4.59, 34.31], [-8.57, -12.07, 34.2], [-0.48, -0.57, 34.02], [-2.92, -0.14, 33.18], [-3.89, -2.74, 32.88], [-6.04, -2.21, 31.64], [-1.29, -3.89, 32.01], [-3.87, -4.83, 31.62], [-7.87, -12.34, 31.6], [-3.68, -13.12, 31.77], [-2.16, -1.71, 31.47], [-5.87, -8.58, 43.51], [-6.87, -11.27, 43.2], [-9.14, -10.75, 42.74], [-2.67, -5.89, 42.34], [-4.99, -6.8, 42.3], [-7.62, -7.67, 42.3], [-3.37, -8.56, 42.0], [-5.13, -10.21, 41.94], [-7.59, -9.76, 40.98], [-6.78, -5.82, 40.8], [-4.27, -11.94, 40.04], [-4.37, -7.02, 39.79], [-6.79, -7.9, 39.64], [-2.76, -8.81, 39.62], [-5.15, -9.7, 39.47], [-6.87, -11.38, 39.22], [-2.72, -10.93, 38.47], [-1.96, -6.97, 38.15], [-4.39, -6.53, 37.4], [-6.08, -8.23, 37.16], [-8.54, -9.09, 36.97], [-4.45, -10.01, 37.0], [-6.9, -10.87, 36.81], [-6.95, -5.99, 36.57], [-2.85, -5.53, 35.83], [-3.72, -8.16, 35.51], [-6.13, -7.72, 34.72], [-7.84, -9.4, 34.55], [-3.66, -10.29, 34.34], [-6.18, -11.16, 34.31], [-6.98, -5.47, 34.2], [-2.12, -7.16, 33.98], [-4.54, -6.7, 33.16], [-5.4, -9.31, 32.91], [-7.44, -8.76, 31.64], [-2.74, -10.45, 32.02], [-5.47, -11.42, 31.67], [-6.28, -5.69, 31.7], [-2.04, -6.55, 31.68], [-3.65, -8.34, 31.45]], "relaxed_positions_A": [[-6.55, -4.53, 6.89], [-6.55, -6.5, 7.59], [-4.91, -3.41, 7.53], [-6.55, -1.99, 8.0], [-4.91, -3.7, 9.66], [-4.91, -5.69, 10.25], [-6.55, -2.39, 10.17], [-4.91, -1.11, 10.78], [-6.55, -2.9, 12.3], [-6.55, -4.89, 12.89], [-4.91, -1.6, 12.89], [-6.55, -0.3, 13.49], [-4.91, -2.09, 15.01], [-4.91, -4.08, 15.61], [-6.55, -0.78, 15.61], [-4.91, -6.06, 16.2], [-6.55, -1.27, 17.73], [-6.55, -3.26, 18.33], [-4.91, -6.55, 18.33], [-6.55, -5.25, 18.92], [-4.91, -0.46, 20.45], [-4.91, -2.45, 21.04], [-6.55, -5.74, 21.04], [-4.91, -4.43, 21.64], [-6.55, -6.22, 23.16], [-6.55, -1.63, 23.76], [-4.91, -4.92, 23.76], [-6.55, -3.62, 24.36], [-4.79, -5.44, 25.87], [-4.87, -0.87, 26.51], [-6.4, -4.12, 26.45], [-4.72, -2.86, 27.21], [-6.3, -4.82, 28.49], [-6.68, -6.81, 29.18], [-4.59, -3.76, 29.26], [-5.97, -2.26, 29.91], [-3.28, -4.53, 6.89], [-3.27, -6.5, 7.59], [-1.64, -3.41, 7.53], [-3.28, -1.99, 8.0], [-1.64, -3.7, 9.66], [-1.64, -5.69, 10.25], [-3.28, -2.39, 10.17], [-1.64, -1.11, 10.78], [-3.28, -2.9, 12.3], [-3.28, -4.89, 12.89], [-1.64, -1.6, 12.89], [-3.28, -0.3, 13.49], [-1.64, -2.09, 15.01], [-1.64, -4.08, 15.61], [-3.28, -0.78, 15.61], [-1.64, -6.06, 16.2], [-3.28, -1.27, 17.73], [-3.28, -3.26, 18.33], [-1.64, -6.55, 18.33], [-3.28, -5.25, 18.92], [-1.64, -0.46, 20.45], [-1.64, -2.45, 21.04], [-3.28, -5.74, 21.04], [-1.64, -4.43, 21.64], [-3.28, -6.22, 23.16], [-3.28, -1.63, 23.76], [-1.64, -4.92, 23.76], [-3.28, -3.62, 24.36], [-1.52, -5.44, 25.86], [-1.56, -0.83, 26.53], [-3.11, -4.08, 26.43], [-1.41, -2.82, 27.19], [-2.89, -4.74, 28.45], [-3.27, -6.77, 28.88], [-1.3, -3.57, 29.27], [-2.64, -1.92, 29.88], [-6.55, -11.11, 6.89], [-6.55, -13.08, 7.59], [-4.91, -9.99, 7.53], [-6.55, -8.57, 8.0], [-4.91, -10.28, 9.66], [-4.91, -12.27, 10.25], [-6.55, -8.97, 10.17], [-4.91, -7.69, 10.78], [-6.55, -9.48, 12.3], [-6.55, -11.47, 12.89], [-4.91, -8.18, 12.89], [-6.55, -6.88, 13.49], [-4.91, -8.67, 15.01], [-4.91, -10.66, 15.61], [-6.55, -7.37, 15.61], [-4.91, -12.64, 16.2], [-6.55, -7.85, 17.73], [-6.55, -9.84, 18.33], [-4.91, -13.13, 18.33], [-6.55, -11.83, 18.92], [-4.91, -7.04, 20.45], [-4.91, -9.03, 21.04], [-6.55, -12.32, 21.04], [-4.91, -11.01, 21.64], [-6.55, -12.81, 23.16], [-6.55, -8.21, 23.76], [-4.91, -11.5, 23.76], [-6.55, -10.2, 24.36], [-5.04, -12.01, 25.87], [-5.01, -7.43, 26.53], [-6.73, -10.67, 26.45], [-5.14, -9.43, 27.2], [-6.92, -11.33, 28.46], [-3.35, -0.16, 29.0], [-5.27, -10.22, 29.27], [-7.0, -8.83, 29.95], [-3.28, -11.11, 6.89], [-3.27, -13.08, 7.59], [-8.19, -9.99, 7.53], [-3.28, -8.57, 8.0], [-8.19, -10.28, 9.66], [-8.19, -12.27, 10.25], [-3.28, -8.97, 10.17], [-8.19, -7.69, 10.78], [-3.28, -9.48, 12.3], [-3.28, -11.47, 12.89], [-8.19, -8.18, 12.89], [-3.28, -6.88, 13.49], [-8.19, -8.67, 15.01], [-8.19, -10.66, 15.61], [-3.28, -7.37, 15.61], [-8.19, -12.64, 16.2], [-3.28, -7.85, 17.73], [-3.28, -9.84, 18.33], [-8.19, -13.13, 18.33], [-3.28, -11.83, 18.92], [-8.19, -7.04, 20.45], [-8.19, -9.03, 21.04], [-3.28, -12.32, 21.04], [-8.19, -11.01, 21.64], [-3.28, -12.81, 23.16], [-3.28, -8.21, 23.76], [-8.19, -11.5, 23.76], [-3.28, -10.2, 24.36], [-8.32, -12.02, 25.87], [-8.23, -7.43, 26.51], [-3.44, -10.69, 26.47], [-8.42, -9.41, 27.23], [-3.59, -11.38, 28.51], [-6.39, -0.27, 29.0], [-8.55, -10.24, 29.31], [-3.96, -8.55, 29.82], [-4.16, -1.96, 43.58], [-5.16, -4.65, 43.28], [-7.43, -4.13, 42.81], [-4.24, -12.43, 42.42], [-3.28, -0.17, 42.38], [-5.91, -1.05, 42.38], [-1.66, -1.94, 42.08], [-3.42, -3.59, 42.02], [-5.88, -3.14, 41.06], [-8.35, -12.36, 40.88], [-2.56, -5.31, 40.11], [-2.66, -0.4, 39.87], [-5.08, -1.28, 39.72], [-1.05, -2.19, 39.7], [-3.44, -3.07, 39.54], [-5.16, -4.76, 39.3], [-1.01, -4.31, 38.54], [-0.25, -0.35, 38.23], [-5.96, -13.07, 37.48], [-4.37, -1.61, 37.24], [-6.83, -2.47, 37.04], [-2.74, -3.39, 37.08], [-5.2, -4.25, 36.89], [-8.52, -12.53, 36.65], [-4.41, -12.06, 35.9], [-2.03, -1.53, 35.6], [-4.45, -1.16, 34.77], [-6.23, -2.79, 34.61], [-2.08, -3.63, 34.37], [-4.56, -4.58, 34.38], [-8.56, -12.05, 34.27], [-0.46, -0.55, 34.06], [-2.91, -0.12, 33.19], [-3.92, -2.75, 32.9], [-6.06, -2.23, 31.64], [-1.34, -3.92, 32.01], [-3.88, -4.83, 31.61], [-7.9, -12.37, 31.64], [-3.68, -13.14, 31.8], [-2.2, -1.74, 31.48], [-5.8, -8.54, 43.58], [-6.8, -11.23, 43.28], [-9.07, -10.71, 42.81], [-2.6, -5.85, 42.42], [-4.92, -6.76, 42.38], [-7.55, -7.63, 42.38], [-3.29, -8.52, 42.08], [-5.05, -10.17, 42.02], [-7.52, -9.72, 41.06], [-6.71, -5.78, 40.88], [-4.19, -11.9, 40.11], [-4.3, -6.98, 39.87], [-6.71, -7.86, 39.72], [-2.68, -8.77, 39.7], [-5.08, -9.65, 39.54], [-6.79, -11.34, 39.3], [-2.65, -10.89, 38.54], [-1.89, -6.93, 38.23], [-4.32, -6.49, 37.48], [-6.01, -8.19, 37.24], [-8.46, -9.05, 37.04], [-4.38, -9.97, 37.08], [-6.83, -10.83, 36.89], [-6.88, -5.95, 36.65], [-2.8, -5.48, 35.88], [-3.67, -8.13, 35.57], [-6.08, -7.71, 34.76], [-7.83, -9.37, 34.59], [-3.63, -10.25, 34.35], [-6.15, -11.16, 34.37], [-6.97, -5.44, 34.27], [-2.1, -7.13, 34.04], [-4.54, -6.67, 33.16], [-5.41, -9.3, 32.93], [-7.42, -8.75, 31.62], [-2.73, -10.47, 32.02], [-5.44, -11.42, 31.67], [-6.34, -5.71, 31.72], [-2.06, -6.59, 31.73], [-3.67, -8.37, 31.45]], "largest_force_eV_per_A": 0.024}, "notes_on_the_results": {"warnings": ["The Fermi level has reached r²SCAN's own conduction band, whose carriers hold it back, so the barriers are less sure. The edges are read just behind the relaxed atoms.", "A negative barrier's size isn't reliable, since the edges were corrected after the charge had settled, and the k-mesh misses the band's extremum. It means that there is little or no barrier, and that the other is about the gap."]}, "run_times": ["structure search with the learned potential PET-MAD and D3 (224 atoms): 794 s on 16 vCPUs (AMD EPYC).", "r²SCAN+rVV10 potentials and edges of a bulk crystal in our DFT code (4 atoms): 7 s on 16 vCPUs (Intel Xeon).", "HSE06 band edges of a bulk crystal in our DFT code (4 atoms): 6 s on 16 vCPUs (AMD EPYC).", "r²SCAN+rVV10 relaxation of a slab in our DFT code, 7 runs (80 to 224 atoms): 138 to 1,399 s each on 16 vCPUs (AMD EPYC).", "r²SCAN+rVV10 single point of a slab in our DFT code, 4 runs (144 to 224 atoms): 418 to 698 s each on 60 vCPUs (Intel Xeon).", "r²SCAN+rVV10 single point of a slab in our DFT code, 3 runs (80 atoms): 124 to 133 s each on 16 vCPUs (AMD EPYC)."]}